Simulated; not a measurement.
{"series": "Tensile strength of the Σ3 (111)[1-10] symmetric tilt boundary of Mo (bcc) with guests, at 5.8 atoms per nm²", "what_changes": "the guest", "about": "These values are gathered from the members' own records, and the series may have further members that aren't given here. A pair of members is compared in the methods that have both. The methods disagree on it if two put it in opposite orders, each by more than any stated margin, and it's otherwise too close to tell if one is within that margin. Signs are counted likewise. A percentage is null where the mean size is within the margin. Agreement between methods doesn't show that they're right.", "quantities": [{"quantity": "the ideal tensile strength, in GPa", "methods_and_checks": ["Plane-wave PAW DFT in VASP 6.6.1 (our patched build, which its runs name), at 0 K, without vibrations or spin–orbit coupling. A periodic bicrystal is stretched along its boundaries' normal, with its width held at the bulk's and no shear strain, and its atoms are relaxed at each step. The strength is the highest normal stress on that path. r²SCAN, PBEsol and RPBE each have a path of their own, on their own lattice and with their own random shaking. The cell is too small for a crack or a dislocation to start locally, so this is an ideal strength, far above a real one. In our tests, other shaking and a finer k-mesh changed 15 strengths of six boundaries by a median 2%, but one by over 10% (Cu with Bi), and moved Cu's stresses before the peak by up to 9% of its strength, and Al's by about 5%. Merely rerunning an Ir boundary that rearranges changed its strength by up to 12%. Doubling the cell's narrow side lowered the strength of Mo's Σ5 (310) by 11%, and made the Σ3 (111) of Mo and W give way sooner too, but didn't change that of NiAl's Σ5 (310). A second code, our DFT code, with the unstretched cell's height and shear relaxed, gave seven r²SCAN strengths from 5% lower to 0.5% higher. This sort passed its lab check, of the sign of a guest's effect in metals, but with no margin. By the median of two or three boundaries, r²SCAN had the right sign for 36 of 37 pairs of guest and metal that mechanical tests find embrittled, and for 4 of 6 that they find strengthened. Three of those six changes are within 2% of zero, and it wrongly has Th weaken Ir by about 30%. Two more pairs had too few values. Most of the measurements are loose, and the strengths' sizes are unchecked."], "members": [{"member": "H as an interstitial", "r²SCAN": 32.8, "PBEsol": 34.2, "RPBE": 29.8}, {"member": "B as an interstitial", "r²SCAN": 34.9, "PBEsol": 35.2, "RPBE": 29.9}, {"member": "C as an interstitial", "note": "In r²SCAN, PBEsol and RPBE, the boundary with C gave way in part before its highest stress, so that is a rearranged structure's, and may depend much on the steps and the shaking.", "r²SCAN": 38.6, "PBEsol": 41.1, "RPBE": 33.8}, {"member": "N as an interstitial", "note": "In r²SCAN and PBEsol, the boundary with N gave way in part before its highest stress, so that is a rearranged structure's, and may depend much on the steps and the shaking.", "r²SCAN": 33.2, "PBEsol": 37.1, "RPBE": 30.4}, {"member": "O as an interstitial", "note": "In r²SCAN, PBEsol and RPBE, the boundary with O has a step that didn't converge, so its highest stress is less sure. In r²SCAN, PBEsol and RPBE, the boundary with O had parted by its highest stress, with no bond left between the grains' own atoms, so that stress is what the guest's own bonds bear across the gap, and not what the intact boundary bore.", "r²SCAN": 29.3, "PBEsol": 30.0, "RPBE": 24.7}, {"member": "Si in place of Mo", "r²SCAN": 28.7, "PBEsol": 31.1, "RPBE": 26.3}, {"member": "Re in place of Mo", "r²SCAN": 37.7, "PBEsol": 37.7, "RPBE": 33.2}], "agreement": {"margin": 2.1, "all methods": {"on_each_member's_sign": {"agree": 7, "disagree": 0}, "on_each_pair's_order": {"agree": 15, "disagree": 0, "too_close_to_tell": 6}}, "PBEsol against r²SCAN": {"on_each_member's_sign": {"agree": 7, "disagree": 0}, "on_each_pair's_order": {"agree": 15, "disagree": 0, "too_close_to_tell": 6}, "mean_difference": 1.6, "mean_absolute_difference_as_percent_of_the_mean_size": 4.8, "mean_absolute_difference_in_changes_between_members_as_percent_of_their_mean_size": 36.6}, "RPBE against r²SCAN": {"on_each_member's_sign": {"agree": 7, "disagree": 0}, "on_each_pair's_order": {"agree": 16, "disagree": 0, "too_close_to_tell": 5}, "mean_difference": -3.87, "mean_absolute_difference_as_percent_of_the_mean_size": 11.5, "mean_absolute_difference_in_changes_between_members_as_percent_of_their_mean_size": 27.6}}}, {"quantity": "its change from that of the clean boundary, in per cent", "methods_and_checks": ["Plane-wave PAW DFT in VASP 6.6.1 (our patched build, which its runs name), at 0 K, without vibrations or spin–orbit coupling. A periodic bicrystal is stretched along its boundaries' normal, with its width held at the bulk's and no shear strain, and its atoms are relaxed at each step. The strength is the highest normal stress on that path. r²SCAN, PBEsol and RPBE each have a path of their own, on their own lattice and with their own random shaking. The cell is too small for a crack or a dislocation to start locally, so this is an ideal strength, far above a real one. In our tests, other shaking and a finer k-mesh changed 15 strengths of six boundaries by a median 2%, but one by over 10% (Cu with Bi), and moved Cu's stresses before the peak by up to 9% of its strength, and Al's by about 5%. Merely rerunning an Ir boundary that rearranges changed its strength by up to 12%. Doubling the cell's narrow side lowered the strength of Mo's Σ5 (310) by 11%, and made the Σ3 (111) of Mo and W give way sooner too, but didn't change that of NiAl's Σ5 (310). A second code, our DFT code, with the unstretched cell's height and shear relaxed, gave seven r²SCAN strengths from 5% lower to 0.5% higher. This sort passed its lab check, of the sign of a guest's effect in metals, but with no margin. By the median of two or three boundaries, r²SCAN had the right sign for 36 of 37 pairs of guest and metal that mechanical tests find embrittled, and for 4 of 6 that they find strengthened. Three of those six changes are within 2% of zero, and it wrongly has Th weaken Ir by about 30%. Two more pairs had too few values. Most of the measurements are loose, and the strengths' sizes are unchecked."], "members": [{"member": "H as an interstitial", "r²SCAN": -13.8, "PBEsol": -13.4, "RPBE": -12.0}, {"member": "B as an interstitial", "r²SCAN": -8.4, "PBEsol": -11.1, "RPBE": -11.7}, {"member": "C as an interstitial", "note": "In r²SCAN, PBEsol and RPBE, the boundary with C gave way in part before its highest stress, so that is a rearranged structure's, and may depend much on the steps and the shaking.", "r²SCAN": 1.6, "PBEsol": 4.0, "RPBE": -0.4}, {"member": "N as an interstitial", "note": "In r²SCAN and PBEsol, the boundary with N gave way in part before its highest stress, so that is a rearranged structure's, and may depend much on the steps and the shaking.", "r²SCAN": -12.5, "PBEsol": -6.2, "RPBE": -10.4}, {"member": "O as an interstitial", "note": "In r²SCAN, PBEsol and RPBE, the boundary with O has a step that didn't converge, so its highest stress is less sure. In r²SCAN, PBEsol and RPBE, the boundary with O had parted by its highest stress, with no bond left between the grains' own atoms, so that stress is what the guest's own bonds bear across the gap, and not what the intact boundary bore.", "r²SCAN": -22.8, "PBEsol": -24.1, "RPBE": -27.2}, {"member": "Si in place of Mo", "r²SCAN": -24.5, "PBEsol": -21.4, "RPBE": -22.5}, {"member": "Re in place of Mo", "r²SCAN": -0.9, "PBEsol": -4.6, "RPBE": -2.0}], "agreement": {"margin": 10.0, "all methods": {"on_each_member's_sign": {"agree": 3, "disagree": 0, "too_close_to_tell": 4}, "on_each_pair's_order": {"agree": 9, "disagree": 0, "too_close_to_tell": 12}}, "PBEsol against r²SCAN": {"on_each_member's_sign": {"agree": 3, "disagree": 0, "too_close_to_tell": 4}, "on_each_pair's_order": {"agree": 10, "disagree": 0, "too_close_to_tell": 11}, "mean_difference": 0.643, "mean_absolute_difference_as_percent_of_the_mean_size": 23.6, "mean_absolute_difference_in_changes_between_members_as_percent_of_their_mean_size": 35.5}, "RPBE against r²SCAN": {"on_each_member's_sign": {"agree": 4, "disagree": 0, "too_close_to_tell": 3}, "on_each_pair's_order": {"agree": 10, "disagree": 0, "too_close_to_tell": 11}, "mean_difference": -0.7, "mean_absolute_difference_as_percent_of_the_mean_size": 19.8, "mean_absolute_difference_in_changes_between_members_as_percent_of_their_mean_size": 26.6}}}]}